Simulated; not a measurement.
{"series": "180° walls in monolayers of NbOI₂'s type, with X and I", "what_changes": "the element X", "about": "These values are gathered from the members' own records, and the series may have further members that aren't given here. A pair of members is compared in the methods that have both. The methods disagree on it if two put it in opposite orders, each by more than any stated margin, and it's otherwise too close to tell if one is within that margin. Signs are counted likewise. A percentage is null where the mean size is within the margin. Agreement between methods doesn't show that they're right.", "quantities": [{"quantity": "the lower wall's energy in the wider stripes, in meV/Å", "methods_and_checks": ["Plane-wave PAW DFT in VASP, for free-standing layers with static nuclei, each in its method's own structure. Each layer's type of structure is assumed, and it may never have been made in that form. These walls weren't checked against measurements."], "members": [{"member": "NbOI₂", "r²SCAN+rVV10": 0.05, "PBEsol": -0.02}, {"member": "TiOI₂", "note": "Its own record lists a doubt.", "r²SCAN+rVV10": 0.36, "PBEsol": 0.66, "LDA": 0.11}], "agreement": {"margin": 0.1, "all methods": {"on_each_member's_sign": {"agree": 1, "disagree": 0, "too_close_to_tell": 1}, "on_each_pair's_order": {"agree": 1, "disagree": 0}}, "PBEsol against r²SCAN+rVV10": {"on_each_member's_sign": {"agree": 1, "disagree": 0, "too_close_to_tell": 1}, "on_each_pair's_order": {"agree": 1, "disagree": 0}, "mean_difference": 0.115, "mean_absolute_difference_as_percent_of_the_mean_size": 90.2, "mean_absolute_difference_in_changes_between_members_as_percent_of_their_mean_size": 119.4}}}]}